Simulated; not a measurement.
{"property": "local vibrational modes of a defect", "host": "zinc-blende GaSb", "formula": "GaSb", "defect": "Si on a site of Sb paired with Te on a site of Sb", "symbol": "Si_Sb–Te_Sb", "charge": "0", "space_group_of_the_host": "F-43m", "series": ["Local modes of Si on a site of Sb paired with another defect, in zinc-blende GaSb", "Local modes of Si_Sb–Te_Sb in zinc-blende GaSb, by charge", "Local modes of Si_Sb–Te_Sb(0) across hosts"], "method": "Every value is calculated by DFT, and not measured, in the plane-wave PAW program VASP 6.6.1, and is in the meta-GGA r²SCAN unless it's under another method's name. The cell has 64 sites, on the lattice of r²SCAN in our DFT code, with a shifted 2×2×2 k-mesh, a cutoff of 500 eV and the PAW files Ga_d_GW, Sb_GW, Si and Te_GW. Each run began with a rough one in PBEsol. The form and spin that it starts from were the lowest at this charge in HSE06, in a search of many sites, shapes and spins in our DFT code, on an earlier build, in which this charge is stable for some Fermi levels. That leaves out states whose carrier spreads into the host's bands. Such a search misses a lower form in about 4% of cases. r²SCAN relaxed that start, and moved the light atom (Si#1) by ±0.02 Å along three axes. The other force constants began as the perfect supercell's in r²SCAN, with guessed springs for new bonds. Those that a local mode needs were then calculated, by further moves along it, until at least 95% of it lay along calculated moves. That analysis is by our own code. To compare methods, r²SCAN, the screened hybrid HSE06 and the GGAs PBEsol and RPBE were each set to relax the defect in a cell of 64 sites with one k-point, and to move it there along the highest of those modes, up to three (only the highest of a degenerate set), allowing for a small change in their shape. All keep that one lattice. Each method's own would change its values. There is no dispersion term, spin–orbit coupling, temperature or zero-point expansion of the lattice.", "lab_check": "For modes of heavier atoms, r²SCAN passed a check against 45 measured lines in semiconductors, with none in an oxide. It found no mode for one. Its harmonic values of the rest were 2.0% off on average and 9% at worst, and its changes between defects in one host were 8% off, with the right sign in 269 of the 270 that were over 3%. HSE06 was about 2% off, and PBEsol and RPBE 3 to 4% too low. Over both H and heavier atoms, 45 isotope shifts were 4.6% off. Most of the measured lines were read in abstracts, reviews and tables, and no mode in a gap of the host's bands was among them.", "known_error": "No larger cell was tried in this host. In silicon, a cell of this size with this k-mesh mostly gave wavenumbers up to 3% lower than one of 216 sites, and another structure for H beside Pt or Ag. Harder PAW files at 950 eV changed 115 defects' modes by 0.5% on average and 7% at most. Moving every atom changed three defects' by at most 0.2%. A mode near a band's edge can count as local in one cell and not in another, and one can be missed if it's weakly localised, above all in a gap, or if it lies mostly on a displaced neighbour. Under 1,000 cm⁻¹ HSE06's values, which come from its forces, are now and then rough. ", "definitions": "A local mode here lies outside the perfect crystal's phonon bands (over 1% above their top, or in a gap and 2.5% clear of them), and has at least 30% of its kinetic energy on the light atoms and their neighbours. The defect's other atoms may have modes of their own, which are given apart, and only where they were calculated and lie over 2% above the bands. The point group is that of the atoms within about 3 Å of the defect, to 0.05 Å. Modes that it makes degenerate are given as one, at their mean, since the cell's shape and its k-points can split them, and can lower the point group too. Wavenumbers are harmonic unless they're called anharmonic, and are for each element's commonest isotope. Whether a mode shows in infrared absorption or Raman scattering isn't calculated. A light atom's force constants and own wavenumbers are with every other atom held, along its three principal axes, and aren't lines of a spectrum. Its quartiles are those of the wavenumbers among which its kinetic energy along that axis is shared once all atoms move. Inside the host's bands these are rough, since they rest mostly on the perfect crystal's force constants, and are no sharp lines. A small v is a vacancy.", "structure_in_r²SCAN": {"shape": "One Si lies on a 4-fold site of Sb, with 4 Ga at 2.42 to 2.44 Å. One Te lies on a 4-fold site of Sb, with 4 Ga at 2.75 to 2.82 Å. Those two atoms are 4.32 Å apart.", "point_group": "Cs", "atoms_Å": {"Si#1": "0.000 0.000 0.000", "Ga#2": "1.350 -1.351 1.493", "Ga#3": "1.412 1.407 -1.383", "Ga#4": "-1.407 -1.412 -1.383", "Ga#5": "-1.394 1.394 1.433", "Te#6": "3.054 -3.055 0.030"}, "largest_force_left_eV/Å": 0.007}, "electrons_in_r²SCAN": {"net_spin_μB": 0, "least_gap_within_one_spin_at_the_k_point_eV": 1.01, "energies_of_other_net_spins_above_it_unrelaxed_with_64_sites_and_one_k_point_eV": {"2 μB": 0.95}}, "top_of_the_host's_phonon_bands_in_r²SCAN": "232 cm⁻¹, from the force constants of a perfect cell of 216 sites. Those lack the long-range field of the longest longitudinal optical waves, which may lie higher, or in a gap. Without that field a gap among the optical bands can also close, and a mode in it then isn't listed.", "local_modes": [{"r²SCAN_wavenumber_cm⁻¹": 362, "degeneracy": 1, "lies": "56% above the host's phonon bands", "shares_of_its_kinetic_energy": {"Si#1": 0.8, "Ga#2": 0.1, "Ga#4": 0.04, "Ga#3": 0.04}, "moves_for_a_longest_of_1": {"Si#1": "-0.20 0.18 -0.96", "Ga#2": "0.11 -0.11 0.16", "Ga#3": "-0.07 -0.08 0.10", "Ga#4": "0.08 0.08 0.10", "Ga#5": "-0.04 0.04 0.07"}, "changes_of_bonds_with_those_moves": {"Si#1–Ga#2": 1.03, "Si#1–Ga#4": -0.71, "Si#1–Ga#3": -0.68, "Si#1–Ga#5": 0.44}, "direction_of_Si#1's_move": "15° from a ⟨100⟩ direction", "isotopes_in_r²SCAN": [{"change": "³⁰Si in place of ²⁸Si at Si#1", "wavenumber_cm⁻¹": 352, "shift_cm⁻¹": -9.7}], "by_method_with_64_sites_and_one_k_point_cm⁻¹": {"r²SCAN": 361, "HSE06": 365, "PBEsol": 351, "RPBE": 362}, "methods'_range_as_%_of_their_mean": 3.9}, {"r²SCAN_wavenumber_cm⁻¹": 360, "degeneracy": 1, "lies": "55% above the host's phonon bands", "shares_of_its_kinetic_energy": {"Si#1": 0.8, "Ga#3": 0.1, "Ga#4": 0.1}, "moves_for_a_longest_of_1": {"Si#1": "-0.71 -0.71 0.01", "Ga#3": "0.14 0.14 -0.12", "Ga#4": "0.13 0.13 0.11"}, "changes_of_bonds_with_those_moves": {"Si#1–Ga#4": -1.04, "Si#1–Ga#3": 1.05}, "direction_of_Si#1's_move": "1° from a ⟨110⟩ direction", "isotopes_in_r²SCAN": [{"change": "³⁰Si in place of ²⁸Si at Si#1", "wavenumber_cm⁻¹": 350, "shift_cm⁻¹": -9.7}], "by_method_with_64_sites_and_one_k_point_cm⁻¹": {"r²SCAN": 365, "HSE06": 369, "PBEsol": 356, "RPBE": 367}, "methods'_range_as_%_of_their_mean": 3.4}, {"r²SCAN_wavenumber_cm⁻¹": 345, "degeneracy": 1, "lies": "49% above the host's phonon bands", "shares_of_its_kinetic_energy": {"Si#1": 0.79, "Ga#5": 0.14, "Ga#2": 0.06}, "moves_for_a_longest_of_1": {"Si#1": "0.68 -0.68 -0.27", "Ga#2": "-0.10 0.10 -0.10", "Ga#3": "-0.04 -0.01 0.03", "Ga#4": "0.01 0.04 0.03", "Ga#5": "-0.16 0.15 0.15"}, "changes_of_bonds_with_those_moves": {"Si#1–Ga#2": -0.77, "Si#1–Ga#4": -0.2, "Si#1–Ga#3": -0.2, "Si#1–Ga#5": 1.2}, "direction_of_Si#1's_move": "16° from a ⟨110⟩ direction", "isotopes_in_r²SCAN": [{"change": "³⁰Si in place of ²⁸Si at Si#1", "wavenumber_cm⁻¹": 336, "shift_cm⁻¹": -9.2}], "by_method_with_64_sites_and_one_k_point_cm⁻¹": {"r²SCAN": 343, "HSE06": 345, "PBEsol": 329, "RPBE": 342}, "methods'_range_as_%_of_their_mean": 4.8}], "light_atoms_in_r²SCAN": [{"atom": "Si#1", "neighbours_Å": {"Ga#2": 2.424, "Ga#4": 2.426, "Ga#3": 2.426, "Ga#5": 2.438}, "principal_axes": [{"axis": "0.19 -0.14 0.97", "force_constant_eV/Å²": 11.1, "own_wavenumber_cm⁻¹": 328, "quartiles_cm⁻¹": [360, 360, 360]}, {"axis": "0.70 0.71 -0.03", "force_constant_eV/Å²": 11.0, "own_wavenumber_cm⁻¹": 326, "quartiles_cm⁻¹": [360, 360, 360]}, {"axis": "-0.69 0.69 0.23", "force_constant_eV/Å²": 10.0, "own_wavenumber_cm⁻¹": 312, "quartiles_cm⁻¹": [350, 350, 350]}]}], "bonds_by_method_with_64_sites_and_one_k_point_Å": {"mean from Si#1 to Ga#2, Ga#4, Ga#3 and Ga#5": {"r²SCAN": 2.428, "HSE06": 2.433, "PBEsol": 2.429, "RPBE": 2.423}}, "host_crystal": {"primitive_cell_Å": ["3.0663 -3.0663 0.0000", "-3.0662 0.0000 -3.0659", "3.0663 3.0663 0.0000"], "supercell_matrices": {"64 sites": [[2, 4, 2], [2, 0, 2], [2, 0, -2]]}}, "run_times": ["r²SCAN relaxation, force constants and local modes, in VASP, in the small cell, on a 2×2×2 k-mesh (64 atoms): 3,296 s on 32 vCPUs (AMD EPYC).", "r²SCAN relaxation and displacements, in VASP, in the small cell (64 atoms): 1,252 s on 16 vCPUs (Intel Xeon).", "HSE06 relaxation and displacements, in VASP, in the small cell (64 atoms): 2,990 s on 32 vCPUs (Intel Xeon).", "PBEsol relaxation and displacements, in VASP, in the small cell (64 atoms): 595 s on 16 vCPUs (AMD EPYC).", "RPBE relaxation and displacements, in VASP, in the small cell (64 atoms): 621 s on 16 vCPUs (AMD EPYC).", "r²SCAN single point at another spin, in VASP, in the small cell (64 atoms): 219 s on 32 vCPUs (AMD EPYC)."]}